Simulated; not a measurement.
{"formula": "GdAtCl2", "space_group": "C2/m", "property": "effective masses", "method": {"name": "r²SCAN+rVV10 without spin–orbit coupling or phonons, as the bare bands' conductivity masses, averaged over each edge's carriers at 300 K", "program": "The DFT code and BoltzTraP2 26.3.1"}, "notes": ["The layers lie in the ab plane.", "A carrier's mass is the harmonic mean over directions.", "The distance to the next band is the least at one k-point, among the states within 0.1 eV of the edge.", "Spin–orbit coupling on its heavy atoms can change the masses markedly.", "The moments are held in their order, which a real crystal may have lost at 300 K. Another order, even of nearly the same energy, can halve or double a heavy mass.", "Values are capped at 50 mₑ. A heavier mass is only rough, and the interpolation's noise can make it far too light.", "Coordinates of k are in the reciprocal axes of the conventional cell.", "The remaining notes are on the crystal's structure and ground state.", "Nearly all the compounds of At from which the hull is built are copies of like elements' compounds, so a missing competing phase is likelier than usual.", "Spin–orbit coupling, left out unless a result names it, is strong in At. In our r²SCAN tests it raised four astatides' formation energies by 0.2 eV per At atom, lowered KAtF₄'s by as much, and narrowed the astatides' gaps by up to 0.9 eV.", "The gap of a halide in r²SCAN+rVV10 is typically 25 to 35% too narrow, by our tests.", "With spin–orbit coupling a gap in r²SCAN+rVV10 is usually too narrow, so it needn't be nearer the real one than the gap without.", "r²SCAN+rVV10 can choose the wrong magnetic order, or give one to a crystal that really has none."], "caution": "Some of these results are doubtful; see the notes after them.", "values": {"electron_mass_mₑ": "over 50", "electron_masses_by_direction_mₑ": {"along b": "over 50", "along a": "over 50", "normal to the ab plane": "over 50"}, "electron_mass_within_layers_mₑ": "over 50", "electron_density_of_states_mass_mₑ": 47, "effective_density_of_conduction_states_at_300_K_per_cm3": 8.1e+21, "conduction_bottom_at": "zone-boundary point k = (0.5, 0.5, −0.5)", "distance_to_the_next_conduction_band_of_its_spin_eV": 0.02, "hole_mass_mₑ": 5.8, "hole_masses_by_direction_mₑ": {"at 3° from c": 2.8, "at 3° from the normal to the bc plane": 7.9, "along b": 33}, "hole_mass_within_layers_mₑ": 12, "hole_density_of_states_mass_mₑ": 7.7, "effective_density_of_valence_states_at_300_K_per_cm3": 5.4e+20, "valence_top_at": "near k = (0.61, 0, −0.46)", "distance_to_the_next_valence_band_of_its_spin_eV": 0.09}, "structure": {"cell": {"a": 6.794, "b": 13.271, "c": 6.473, "beta": 99.32}, "sites": [["Gd", "4g", 0, 0.1681, 0], ["At", "4i", 0.2291, 0, 0.2842], ["Cl", "8j", 0.2853, 0.1916, 0.7649]], "relaxed_in": "r²SCAN+rVV10", "starting_structure": "a guess, made by putting other elements into another crystal's structure, with its cell estimated from like compounds, by learned potentials and a fit to DFT's volumes"}, "ground_state": {"method": "r²SCAN+rVV10", "program": "dft", "energy_above_hull_meV_per_atom": 49, "magnetic_order": "antiferromagnetic"}, "notes_on_the_results": {"notes": ["The conduction band comes within 0.02 eV of its bottom at a point near k = (0.61, 0, −0.46) too.", "Electrons, whose edge lies at the zone-boundary point k = (0.5, 0.5, −0.5): 340 mₑ along b, 460 along a and 1100 normal to the ab plane, with a harmonic mean of 490. Within the layers the mass runs from 340 mₑ along b to 460 along a, with a harmonic mean of 390. Their band comes within 0.02 eV of that edge at a point near k = (0.61, 0, −0.46), where the gap counts as direct. Their density-of-states mass, with all bands and valleys, is 46.9 mₑ. At the edge's own wavevector, the next band of its spin lies 0.05 eV higher. Among the states within 0.1 eV of the edge, that vertical distance falls to about 0.02 eV.", "HSE06 puts the conduction bottom at zone-boundary point k = (0, 1, 0), so the electrons' masses may differ from these.", "The conduction bottom is probably gadolinium's empty 4f level, as it chiefly was in 161 of the 162 similar crystals with such heavy electrons whose edges we analysed. The electrons' masses then depend strongly on where that level falls, and in one repeat a second code's was nearly three times as heavy."], "on_the_method": {"known_error": "We have no test on magnets or on bands as narrow as its electrons' and holes', whose masses depend strongly on the functional, and whose real carriers often hop as small polarons."}}, "run_times": {"this_property": ["r²SCAN+rVV10 single point with band energies, 6 runs (8 atoms, 135 k-points, spin-polarised): from 89 s (bands at 2 k-points) to 3.5 min (bands at 320 k-points) on 16 vCPUs (Intel Xeon), summing to 14 min.", "BoltzTraP2, band interpolation and Boltzmann transport (8 atoms, 18 bands, 567 irreducible k-points): 8 s on 4 vCPUs (AMD EPYC).", "Together these used 3.8 vCPU-hours."]}}